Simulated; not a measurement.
{"formula": "LiOsO2F2", "space_group": "P2_1/c", "property": "Bader charges", "method": {"name": "r²SCAN, with Bader's analysis of the density", "program": "our DFT code", "known_error": "In our tests on over 100 crystals, our DFT code's and VASP's mean charges of an element differed by 0.01 e in the median, and by about 0.3 e at most, in perchlorates, where our DFT code's match a calculation with all the electrons."}, "notes": ["Sites are numbered by element in the order of the structure's list, and are given only where an element's atoms differ by 0.05 e or more.", "A Bader charge is not an oxidation state: in a salt it's usually smaller, and in an alloy it also counts how the atoms share the space.", "Our own script averages the atoms' charges, and gives any maximum of the density on a bond between two like atoms of a non-metal or metalloid to those atoms.", "The values leave out spin–orbit coupling.", "The remaining notes are on the crystal's structure and ground state.", "With spin–orbit coupling a gap in r²SCAN is usually too narrow, so it needn't be nearer the real one than the gap without.", "The magnetic orders were compared without spin–orbit coupling, which is strong on Os, and can change which is lowest.", "r²SCAN can choose the wrong magnetic order, or give one to a crystal that really has none."], "caution": "The crystal's structure or ground state is in some doubt; see the notes after the results.", "structure": {"cell": {"a": 7.455, "b": 4.978, "c": 7.079, "beta": 101.98}, "sites": [["Li", "4e", 0.1448, 0.2321, 0.3478], ["Os", "4e", 0.3346, 0.7401, 0.1975], ["O", "4e", 0.3134, 0.6092, 0.939], ["O", "4e", 0.448, 0.0737, 0.8072], ["F", "4e", 0.0925, 0.5642, 0.1934], ["F", "4e", 0.1931, 0.0646, 0.0905]], "relaxed_in": "r²SCAN", "starting_structure": "a guess, made by putting other elements into another crystal's structure, and relaxing or resizing it with learned potentials"}, "values": {"mean_charges_e": {"Li": 0.92, "Os": 2.47, "O": -0.96, "F": -0.73}, "charges_of_unlike_sites_e": {"O1": -1.01, "O2": -0.92}, "mean_basin_volumes_Å3": {"Li": 3.1, "Os": 10.6, "O": 12.0, "F": 13.3}}, "ground_state": {"method": "r²SCAN", "program": "our DFT code", "energy_above_hull_meV_per_atom": 9, "magnetic_order": "antiferromagnetic"}, "notes_on_the_results": {"notes": ["The remaining notes are on the crystal's structure and ground state.", "The crystal lies 9 meV per atom above another structure of this formula, one from our own calculations in space group I4_1md.", "The ground state's band edges weren't searched for again with spin–orbit coupling, so its gap with that may be too wide.", "Without a U, the gap in r²SCAN of a compound with moments on an open d shell can be several times too narrow."]}, "run_times": {"this_property": ["Our DFT code, r²SCAN single point with Bader charges (48 atoms, 80 k-points, spin-polarised): 3.0 min on 16 vCPUs (Intel Xeon)."]}}